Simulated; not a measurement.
{"formula": "Fr2Pd3NpS6", "space_group": "Fmmm", "property": "Bader charges", "method": {"name": "r²SCAN+rVV10, with Bader's analysis of the density", "program": "our DFT code", "known_error": "In our tests on over 100 crystals, our DFT code's and VASP's mean charges of an element differed by 0.01 e in the median, and by about 0.3 e at most, in perchlorates, where our DFT code's match a calculation with all the electrons."}, "notes": ["A Bader charge is not an oxidation state: in a salt it's usually smaller, and in an alloy it also counts how the atoms share the space.", "Our own script averages the atoms' charges, and gives any maximum of the density on a bond between two like atoms of a non-metal or metalloid to those atoms.", "The values leave out spin–orbit coupling.", "The remaining notes are on the crystal's structure and ground state.", "Nearly all the compounds of Fr from which the hull is built are copies of like elements' compounds, so a missing competing phase is likelier than usual.", "A partly filled 5f shell has several states in r²SCAN, and a calculation can end in one that is up to 0.1 eV per atom above the lowest, with another gap and another ranking of the magnetic orders.", "The ground state's moments on neptunium are the spins alone, without the orbital moments that spin–orbit coupling brings. The real moments on neptunium, and their order, may be quite different, or they may vanish.", "r²SCAN puts the filled 5f levels of neptunium too high and the empty ones too low, so the real gap may be much wider than r²SCAN's.", "With spin–orbit coupling a gap in r²SCAN+rVV10 is usually too narrow, so it needn't be nearer the real one than the gap without.", "r²SCAN+rVV10 can choose the wrong magnetic order, or give one to a crystal that really has none."], "caution": "The crystal's structure or ground state is in some doubt; see the notes after the results.", "values": {"mean_charges_e": {"Fr": 0.85, "Pd": 0.29, "Np": 1.98, "S": -0.75}, "mean_basin_volumes_Å3": {"Fr": 41.1, "Pd": 19.5, "Np": 18.6, "S": 26.6}}, "structure": {"cell": {"a": 9.779, "b": 15.505, "c": 16.872}, "sites": [["Fr", "8f", 0.25, 0.25, 0.25], ["Fr", "8h", 0, 0.2049, 0], ["Pd", "8g", 0.3226, 0, 0], ["Pd", "16n", 0.1613, 0, 0.1591], ["Np", "8i", 0, 0, 0.3366], ["S", "16m", 0, 0.1009, 0.2035], ["S", "32p", 0.1935, 0.1047, 0.3995]], "relaxed_in": "r²SCAN+rVV10", "starting_structure": "a guess, made by putting other elements into another crystal's structure, with its cell estimated from like compounds, by learned potentials and a fit to DFT's volumes"}, "ground_state": {"method": "r²SCAN+rVV10", "program": "our DFT code", "energy_above_hull_meV_per_atom": 0, "magnetic_order": "antiferromagnetic"}, "notes_on_the_results": {"notes": ["The remaining notes are on the crystal's structure and ground state.", "The ground state's band edges weren't searched for again with spin–orbit coupling, so its gap with that may be too wide."]}, "run_times": {"this_property": ["Our DFT code, r²SCAN+rVV10 single point with Bader charges (24 atoms, 4×4×4 k-mesh, spin-polarised): 4.6 min on 16 vCPUs (Intel Xeon)."]}}